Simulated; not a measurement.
{"title": "C dissolved in NbB₂, between its sites and at its vacancies", "series": ["C in conducting borides, oxides and phosphides, at vacancies", "C in conducting borides, oxides and phosphides, between the sites", "Light impurities in NbB₂, at B vacancies", "Light impurities in NbB₂, at Nb vacancies", "Light impurities in NbB₂, between the sites"], "method": "Plane-wave PAW DFT in VASP 6.6.1, in a neutral periodic cell of the ideal crystal, of fixed size, with no spin–orbit coupling. The supercells have no spin, though PBEsol tested the guest's main structures for a moment. The learned potentials PET-OMat-S 1.0 and PET-MAD-S 1.6 proposed structures and shaped the optimiser's steps, and give none of the values. r²SCAN relaxed them with quicker settings: a coarse 2×2×2 k-mesh, a smearing of 0.2 eV, a cutoff of 400 eV, and softer PAW datasets, some with fewer semicore shells. Those also gave the guest's force constants, by central differences with the host held still. Its final energies are single points at 500 eV, with the recommended or harder datasets, on a 5×5×5 mesh in the coarse mesh's density (Harris's energy), extrapolated from a smearing of 0.1 eV to none. For those each structure was given any symmetry that it had within 0.1 Å, and stretched to those datasets' lattice, which was relaxed at 800 eV. r²SCAN+rVV10, PBEsol and RPBE gave single points at those structures on the coarse mesh, stretched to each one's own lattice (for r²SCAN+rVV10 only to first order, by the pressure), and take r²SCAN's correction for the mesh and its force constants. Each relaxed its own gases and elements.", "search": "Each potential relaxed the guest from starts all over the crystal and within 2.8 Å of each vacancy, and shook the lowest forms. Forms with a neighbour of another element in the vacancy, and the guest at that neighbour's site, were also sought. r²SCAN screened the unlike low ones by single points, and relaxed the likeliest. A lower form can be missed, and the guest meets no other defect or guest. Twenty random cases were searched again, harder and from another seed but with the same potentials. They gave no lower interstitial, and one trap that was 0.04 eV lower. ", "definitions": "A solution energy is that of putting one guest atom in the crystal, in the lowest form found, and is positive where that costs energy. It's static unless it has the zero-point energies, of the guest and the gas alone. At a vacancy the guest may take the empty site or lie beside it, and the removed atom joins its own pure element (α-rhombohedral B; body-centred cubic Nb), so those energies are lower in a crystal that is poor in that element, and the sites are not for one equilibrium. A binding energy is that gained when an interstitial guest meets a vacancy that is already there. A solubility is the guests per host atom in equilibrium with 1 bar of each named gas, for an ideal gas and guests that don't meet. Above about −2 it only says how far the guest's activity must fall for the solution to be dilute, and any compound that the guest forms with the host would cap it. Values at a temperature count the guest's own harmonic vibrations and its equivalent places, but not the host's vibrations, expansion, melting or changes of phase, which can be worth a decade or two. A relaxation volume is the defect's swelling of the crystal at a fixed shape: the rise in the cell's pressure times its volume, over the bulk modulus for an even scaling of the perfect crystal. A free crystal's can differ much where the crystal is anisotropic or its atoms shift under pressure, and a small one even in sign. The strain energy is roughly what the even swelling would release, and hasn't been taken off.", "known_errors": "We found no sound measurement for this sort of guest and host, so these values are unchecked. In tests, a still finer mesh moved solution and binding energies by up to 0.07 eV (6%) in eight cases, harder datasets at 600 eV by up to 0.04 eV (1%) in six, and a self-consistent density moved five solution energies by up to 0.03 eV (1%). Seventeen metals' vacancies were within 3% of a second program's. The fine mesh's own correction can be 0.6 eV (20 to 60%), so the other methods, which borrow it, aren't wholly independent. The cell's size wasn't tested. Relaxation volumes come from the coarse mesh, and were up to 12% off for five interstitials, and probably about 20% for copper's vacancy, though one doubtful test gave 50%.", "doubts": ["Some of these results are doubtful; see the notes after them."], "host": {"name": "NbB₂", "structure": "AlB₂ type", "space_group": "P6/mmm (191)", "r²SCAN lattice constants, Å": [3.101, 3.101, 3.322], "r²SCAN bulk modulus, under a uniform stretch with no relaxation, GPa": 297, "supercell": "192 sites, about 12 Å or more from their images", "formation energy, eV per atom": {"r²SCAN": -0.76, "r²SCAN+rVV10": -0.77, "PBEsol": -0.79, "RPBE": -0.72}, "r²SCAN mean Bader charges, e": {"Nb": 1.39, "B": -0.7}}, "forms": {"as an interstitial": {"solution energy, eV": {"from diamond": {"static": {"r²SCAN": 5.52, "r²SCAN+rVV10": 5.57, "PBEsol": 5.59, "RPBE": 5.3}}, "from CH₄, leaving H₂": {"static": {"r²SCAN": 6.86, "r²SCAN+rVV10": 6.79, "PBEsol": 6.88, "RPBE": 6.75}, "with zero-point energies": {"r²SCAN": 6.34, "r²SCAN+rVV10": 6.27, "PBEsol": 6.37, "RPBE": 6.24}}}, "agreement": "r²SCAN, r²SCAN+rVV10, PBEsol and RPBE put the static solution energy from diamond from 5.30 to 5.59 eV, a spread of 5% of r²SCAN's value.", "log₁₀ of the solubility in this form": {"under CH₄ and H₂": {"100 °C": {"r²SCAN": -82.5, "r²SCAN+rVV10": -81.6, "PBEsol": -83.0, "RPBE": -81.2}, "400 °C": {"r²SCAN": -43.4, "r²SCAN+rVV10": -42.9, "PBEsol": -43.7, "RPBE": -42.7}, "800 °C": {"r²SCAN": -25.1, "r²SCAN+rVV10": -24.8, "PBEsol": -25.3, "RPBE": -24.7}}}, "r²SCAN's lowest form": {"form": "The guest lies 0.9 Å from the nearest site, which is one of B. Sites with no atom of their own within 0.7 Å: B (0.9 Å from the guest), B (0.9 Å from the guest). An atom of B (1.4 Å from the guest) lies off the sites, or shares one. An atom of B (1.4 Å from the guest) lies off the sites, or shares one.", "guest's nearest atoms' distances, Å": {"B": [1.41, 1.41]}, "guest's Bader charge, e": -2.35, "guest's Bader volume, Å³": 9.6, "quanta of the guest's vibrations, meV": [55, 56, 170], "relaxation volume, Å³": 12.1, "strain energy of the fixed cell, eV": 0.08, "atoms around the guest (x y z from it, Å)": "B 1.22 -0.71 0.00; B -1.22 0.71 0.00; Nb -0.77 -1.33 -1.62; Nb 0.77 1.33 -1.62; Nb -0.77 -1.33 1.62; Nb 0.77 1.33 1.62; B -2.51 -0.40 0.00; B 2.51 0.40 0.00; B -0.90 2.37 0.00; B 0.90 -2.37 0.00; B -0.75 -3.13 0.00; B -2.34 -2.21 0.00; B 2.34 2.21 0.00; B 0.75 3.13 0.00; Nb -2.41 1.39 -1.79; Nb 2.41 -1.39 -1.79; Nb -2.41 1.39 1.79; Nb 2.41 -1.39 1.79; B 0.78 -0.45 -3.32; B -0.78 0.45 -3.32; B 0.78 -0.45 3.32; B -0.78 0.45 3.32"}}, "at the B vacancy": {"lone vacancy's formation energy, eV": {"r²SCAN": 0.18, "r²SCAN+rVV10": 0.22, "PBEsol": 0.37, "RPBE": 0.21}, "solution energy, with the making of the vacancy, eV": {"from diamond": {"static": {"r²SCAN": 2.6, "r²SCAN+rVV10": 2.61, "PBEsol": 2.53, "RPBE": 2.5}}, "from CH₄, leaving H₂": {"static": {"r²SCAN": 3.95, "r²SCAN+rVV10": 3.83, "PBEsol": 3.82, "RPBE": 3.95}, "with zero-point energies": {"r²SCAN": 3.38, "r²SCAN+rVV10": 3.25, "PBEsol": 3.26, "RPBE": 3.39}}}, "binding energy, eV": {"static": {"r²SCAN": 3.09, "r²SCAN+rVV10": 3.19, "PBEsol": 3.43, "RPBE": 3.01}, "with zero-point energies": {"r²SCAN": 3.14, "r²SCAN+rVV10": 3.24, "PBEsol": 3.48, "RPBE": 3.06}}, "agreement": "r²SCAN, r²SCAN+rVV10, PBEsol and RPBE put the static binding energy from 3.01 to 3.43 eV, a spread of 14% of r²SCAN's value.", "log₁₀ of the vacancies per host atom that would trap half of the guests": {"100 °C": {"r²SCAN": -42.4, "r²SCAN+rVV10": -43.8, "PBEsol": -47.0, "RPBE": -41.4}, "400 °C": {"r²SCAN": -23.6, "r²SCAN+rVV10": -24.4, "PBEsol": -26.2, "RPBE": -23.0}, "800 °C": {"r²SCAN": -14.9, "r²SCAN+rVV10": -15.4, "PBEsol": -16.5, "RPBE": -14.6}}, "in r²SCAN": {"form": "The guest is on a site of B, 0.0 Å from its centre.", "guest's nearest atoms' distances, Å": {"B": [1.72, 1.72, 1.72]}, "guest's Bader charge, e": -2.13, "guest's Bader volume, Å³": 10.9, "quanta of the guest's vibrations, meV": [50, 66, 66], "relaxation volume, Å³": -1.0, "strain energy of the fixed cell, eV": 0.0, "atoms around the guest (x y z from it, Å)": "B 0.00 -1.72 0.00; B -1.49 0.86 0.00; B 1.49 0.86 0.00; Nb 0.00 1.81 1.73; Nb 1.57 -0.91 1.73; Nb -1.57 -0.91 1.73; Nb 0.00 1.81 -1.73; Nb 1.57 -0.91 -1.73; Nb -1.57 -0.91 -1.73; B 1.54 -2.66 0.00; B -1.53 2.67 0.00; B -1.54 -2.66 0.00; B -3.08 -0.01 0.00; B 1.53 2.67 0.00; B 3.08 -0.01 0.00; B 0.00 0.00 -3.35; B 0.00 0.00 3.35"}}, "at the Nb vacancy": {"lone vacancy's formation energy, eV": {"r²SCAN": 1.34, "r²SCAN+rVV10": 1.49, "PBEsol": 1.86, "RPBE": 1.35}, "solution energy, with the making of the vacancy, eV": {"from diamond": {"static": {"r²SCAN": 5.81, "r²SCAN+rVV10": 5.94, "PBEsol": 6.15, "RPBE": 5.58}}, "from CH₄, leaving H₂": {"static": {"r²SCAN": 7.16, "r²SCAN+rVV10": 7.16, "PBEsol": 7.45, "RPBE": 7.03}, "with zero-point energies": {"r²SCAN": 6.62, "r²SCAN+rVV10": 6.63, "PBEsol": 6.92, "RPBE": 6.51}}}, "binding energy, eV": {"static": {"r²SCAN": 1.04, "r²SCAN+rVV10": 1.12, "PBEsol": 1.3, "RPBE": 1.07}, "with zero-point energies": {"r²SCAN": 1.05, "r²SCAN+rVV10": 1.13, "PBEsol": 1.31, "RPBE": 1.08}}, "agreement": "r²SCAN, r²SCAN+rVV10, PBEsol and RPBE put the static binding energy from 1.04 to 1.30 eV, a spread of 25% of r²SCAN's value.", "log₁₀ of the vacancies per host atom that would trap half of the guests": {"100 °C": {"r²SCAN": -15.6, "r²SCAN+rVV10": -16.6, "PBEsol": -19.0, "RPBE": -15.9}, "400 °C": {"r²SCAN": -9.2, "r²SCAN+rVV10": -9.8, "PBEsol": -11.1, "RPBE": -9.4}, "800 °C": {"r²SCAN": -6.3, "r²SCAN+rVV10": -6.6, "PBEsol": -7.5, "RPBE": -6.4}}, "in r²SCAN": {"form": "The guest lies 1.23 Å from the nearest site, which is one of Nb. Sites with no atom of their own within 0.7 Å: Nb (1.2 Å from the guest), B (2.1 Å from the guest). An atom of B (1.5 Å from the guest) lies off the sites, or shares one.", "guest's nearest atoms' distances, Å": {"B": [1.47, 1.57, 1.62]}, "guest's Bader charge, e": -2.35, "guest's Bader volume, Å³": 11.4, "quanta of the guest's vibrations, meV": [64, 68, 131], "relaxation volume, Å³": 1.1, "strain energy of the fixed cell, eV": 0.0, "atoms around the guest (x y z from it, Å)": "B 0.13 -0.20 -1.45; B -0.35 -0.63 1.39; B -0.28 1.15 1.11; Nb -2.10 0.37 -0.41; Nb -0.42 -2.31 -0.33; B 1.22 -1.50 1.41; B -0.42 1.34 -2.08; B 1.18 -1.46 -2.01; B 1.16 2.13 1.31; B -2.00 -1.47 1.36; B 2.67 -0.55 1.31; B 1.14 2.16 -1.96; Nb -0.43 3.09 -0.34; B -1.95 2.11 1.31; B 2.67 1.22 1.30; B -2.03 -1.47 -2.03; Nb 1.16 0.34 3.05; B 2.69 -0.54 -1.96"}}}, "notes_on_the_results": {"doubts": ["In r²SCAN, vacancies of all its elements, in the crystal's own proportions, cost only -0.20 eV each. So the real crystal is probably full of them, and the ideal one may describe it poorly."]}, "run_times": ["a perfect crystal, relaxed in r²SCAN in VASP, 5 runs (1 to 12 atoms): 56 to 417 s each on 32 vCPUs (AMD EPYC, Intel Xeon).", "a perfect crystal, relaxed in PBEsol in VASP, 4 runs (1 to 12 atoms): 43 to 209 s each on 32 vCPUs (AMD EPYC, Intel Xeon).", "a perfect crystal, relaxed in RPBE in VASP, 4 runs (1 to 12 atoms): 35 to 324 s each on 32 vCPUs (AMD EPYC, Intel Xeon).", "a perfect crystal, relaxed in r²SCAN+rVV10 in VASP, 4 runs (1 to 12 atoms): 68 to 400 s each on 32 vCPUs (AMD EPYC, Intel Xeon).", "a reference gas, relaxed in r²SCAN in VASP, with its vibrations, 2 runs (2 to 5 atoms): 197 to 443 s each on 16 vCPUs (AMD EPYC).", "a reference gas, relaxed in PBEsol in VASP, with its vibrations, 2 runs (2 to 5 atoms): 195 to 223 s each on 16 vCPUs (AMD EPYC).", "a reference gas, relaxed in RPBE in VASP, with its vibrations, 2 runs (2 to 5 atoms): 90 to 269 s each on 16 vCPUs (AMD EPYC, Intel Xeon).", "a reference gas, relaxed in r²SCAN+rVV10 in VASP, with its vibrations, 2 runs (2 to 5 atoms): 550 to 2,214 s each on 16 vCPUs (AMD EPYC).", "single points in r²SCAN and r²SCAN+rVV10 in VASP, with Bader charges by critic2, and r²SCAN's levels on the fine mesh, 10 runs (191 to 193 atoms): 3,785 to 14,488 s each on 32 vCPUs (AMD EPYC, Intel Xeon).", "a PBEsol single point in VASP, on the coarse mesh, 10 runs (191 to 193 atoms): 1,031 to 1,474 s each on 16 vCPUs (AMD EPYC, Intel Xeon).", "a RPBE single point in VASP, on the coarse mesh, 10 runs (191 to 193 atoms): 1,054 to 1,617 s each on 16 vCPUs (AMD EPYC, Intel Xeon).", "a search for forms and paths with the learned potential PET-OMat-S 1.0, which only proposes structures (193 atoms): 2,037 s on 8 vCPUs (Intel Xeon).", "a search for forms and paths with the learned potential PET-MAD-S 1.6, which only proposes structures (193 atoms): 4,192 s on 8 vCPUs (AMD EPYC).", "the choice of the next runs, with any further paths from the learned potential PET-OMat-S 1.0, 21 runs: 2 to 386 s each on 4 vCPUs (AMD EPYC, Intel Xeon).", "a r²SCAN single point in VASP, to screen a proposed structure, 55 runs (192 to 193 atoms): 798 to 2,387 s each on 16 vCPUs (AMD EPYC, Intel Xeon).", "a r²SCAN relaxation in VASP, with the guest's force constants, 9 runs (192 to 193 atoms): 2,568 to 6,265 s each on 32 vCPUs (AMD EPYC, Intel Xeon).", "a r²SCAN search for a saddle in VASP, with the guest's force constants and a descent to its ends, 11 runs (193 atoms): 4,454 to 14,715 s each on 32 vCPUs (AMD EPYC, Intel Xeon).", "a r²SCAN search for a saddle in VASP, from an elastic band, with the guest's force constants and a descent to its ends, 2 runs (193 atoms): 8,724 to 20,776 s each on 32 vCPUs (AMD EPYC).", "PBEsol single points in VASP, with and without spin, 4 runs (192 to 193 atoms): 2,124 to 4,135 s each on 16 vCPUs (AMD EPYC, Intel Xeon).", "a search for single sites' forms with the learned potential PET-MAD-S 1.6, which only proposes structures, 2 runs (191 atoms): 535 to 598 s each on 4 vCPUs (Intel Xeon).", "a search for single sites' forms with the learned potential PET-OMat-S 1.0, which only proposes structures, 2 runs (191 atoms): 394 to 405 s each on 4 vCPUs (Intel Xeon).", "a r²SCAN relaxation in VASP, 2 runs (191 atoms): 2,281 to 2,402 s each on 32 vCPUs (AMD EPYC).", "a search for the guest's forms at a vacancy with the learned potential PET-OMat-S 1.0, which only proposes structures, 4 runs (192 atoms): 278 to 314 s each on 8 vCPUs (AMD EPYC).", "a search for the guest's forms at a vacancy with the learned potential PET-MAD-S 1.6, which only proposes structures, 2 runs (192 atoms): 209 to 612 s each on 8 vCPUs (AMD EPYC, Intel Xeon)."]}